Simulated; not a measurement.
{"property": "nucleation of a metal on a surface: a small cluster, flat against heaped", "metal": "Ru", "atoms": 5, "substrate": "bare GaN(10-10)", "series": ["Ru clusters on bare GaN(10-10), by the number of atoms", "Clusters of 5 atoms on bare GaN(10-10), by the metal", "Clusters of 5 Ru atoms, by the substrate"], "slab": "The slab was cut from the bulk crystal, with 4 bilayers and a bare, relaxed back. The lowest 2 are held. Its cell has 96 atoms.", "method": "Plane-wave PAW DFT, with a dipole correction, a 2×2 k-mesh and 0.03 eV of Gaussian smearing, from which the energies are extrapolated to none. r²SCAN+rVV10 (cutoff 510 eV) chose the structures. PBEsol (510 eV) and rev-vdW-DF2 (510 eV) relaxed those again wherever they give a value, with no wider search. All are on r²SCAN+rVV10's lattice. In the DFT code each final energy had a search for lower electronic states with collinear spins, which doesn't try every magnetic order. There is no spin–orbit, zero-point or thermal term, and no vibrations were calculated. The free atom is in each method's lowest state, which needn't be the real atom's.", "search": "The learned potentials PET-MAD-S v1.6.0 and PET-OMat-S v1.0.0 (with D3) and a third one relaxed 470 random, grown and altered starts, and any that split or came within 4.3 Å of its periodic image was dropped. r²SCAN+rVV10 at 450 eV on a 1×1 k-mesh shifted off Γ began to relax 22 of their low structures, and went on with 4, of which 2 had the full settings. A potential also chose some of the relaxations' steps, but every structure here ends on DFT's own forces (at most 0.06 eV/Å, or 0.08 in the other relaxed methods).", "definitions": "A cluster is heaped if an atom sits on top of others, or stands over 1.2 Å above one and clearly further from the slab, so an upright one counts. Any other is called flat, and can be tilted, puckered or even three-dimensional. Either may be a saddle. One under which a bond of the slab has parted counts apart, as reacted. Reactions, alloying and defects weren't searched for. But for their difference, the energies are of the lower of flat and heaped, and a positive binding is a gain.", "known_errors": "This method missed our own marks against measurements. In r²SCAN+rVV10, dimers' binding on metals had a median error of 47% (0.09 eV; always guessing the measured median gives 34%), too strong in 6 of 14, with the right sign in 10 of 11 changes over 0.1 eV. Lone atoms' binding, nearly all on metals, had a median error of 26% (0.53 eV; always guessing the measured median gives 15%), too strong in 21 of 26, with the right sign in 48 of 62 changes over 0.1 eV. Whether the flat cluster of six is the lower gave the observed wetting in 50 of 59 pairs, and wrongly said 'wets' in 9 and 'does not wet' in 0, while guessing that metals alone are wetted gets 50. No nitride, silica or passivated face was among these. A search of twice the effort from another seed, on 25 random pairs of this sort, ended over 0.1 eV lower for 8 of 129 structures and as much higher for 1 (by at most 1.2 eV, or 11% of that one's binding against free atoms). It found 6 forms that the first hadn't, and missed 3. With a denser mesh (and a metal one layer thicker) or a wider sheet, the binding per atom of 12 clusters of four against free atoms moved by at most 0.09 eV (2%). Heaped less flat moved by at most 0.11 eV (10% of its mean size), but for one case whose new search missed the lowest heap, by 2.0 eV.", "doubts": ["Some of these results are doubtful; see the notes after them."], "energies_eV": {"heaped less flat, for the whole cluster (positive if flat is lower)": {"r²SCAN+rVV10": 0.47, "PBEsol": 0.53, "rev-vdW-DF2": 0.8}, "binding per atom, against lone adatoms": {"r²SCAN+rVV10": 1.57, "PBEsol": 1.85, "rev-vdW-DF2": 1.79}, "binding of the last atom, against a lone adatom": {"r²SCAN+rVV10": 2.34, "PBEsol": 2.65, "rev-vdW-DF2": 2.53}, "energy per atom over the bulk metal": {"r²SCAN+rVV10": 2.11, "PBEsol": 2.26, "rev-vdW-DF2": 2.06}, "binding per atom, against free atoms": {"r²SCAN+rVV10": 4.56, "PBEsol": 5.51, "rev-vdW-DF2": 5.1}, "binding against two clusters, of 3 and 2 atoms": {"r²SCAN+rVV10": 2.18, "PBEsol": 3.31, "rev-vdW-DF2": 2.98}}, "agreement_on_the_sign": {"heaped less flat, for the whole cluster (positive if flat is lower)": "all 3 methods agree", "binding per atom, against lone adatoms": "all 3 methods agree"}, "structures_in_r²SCAN+rVV10": {"surface_cell_ang": [[10.85, 0.0], [-4.94, 9.09]], "flat": {"shape": "three-dimensional", "raised_atoms": 0, "distances_between_neighbours_ang": [2.26, 2.26, 2.27, 2.33, 2.39, 2.4, 3.23, 3.23], "each_atom's_nearest_in_the_slab_ang": ["Ga 2.57", "N 1.88", "Ga 2.57", "N 1.88", "Ga 2.68, Ga 2.68"], "heights_over_the_clean_slab's_highest_atom_but_H_ang": [2.43, 1.65, 2.43, 1.65, 2.28], "largest_move_of_a_slab_atom_but_H_ang": 0.41, "bader_charge_e": 0.38, "atoms'_Hirshfeld_moments_muB": [0.7, -0.1, 0.7, -0.1, 1.0], "moment_of_the_cell_muB": 2.0, "highest_filled_and_lowest_empty_level_on_the_mesh_from_the_vacuum_eV": [-4.54, -3.71], "binding_within_the_cluster_lifted_off_and_frozen_eV": 13.55, "binding_of_that_frozen_cluster_to_the_slab_eV": 9.23, "distance_to_its_periodic_image_ang": 6.3, "atoms_from_its_middle_ang": ["Ru -1.80 0.93 0.34", "Ru 1.24 0.16 -0.44", "Ru 0.20 2.01 0.34", "Ru -0.81 -0.95 -0.44", "Ru 1.17 -2.15 0.19"], "nearest_slab_atoms_ang": ["N 1.72 0.14 -2.25", "N -1.06 -1.37 -2.25", "Ga -2.58 1.54 -2.02", "Ga 0.12 3.01 -2.02", "Ga -0.02 -3.09 -2.02", "Ga 2.60 -1.67 -2.02", "Ga -0.01 0.01 -3.16", "Ga -2.86 -1.58 -2.97", "Ga 2.88 1.54 -2.97", "N 1.58 -2.92 -3.05"]}, "heaped": {"shape": "three-dimensional", "raised_atoms": 1, "distances_between_neighbours_ang": [2.23, 2.39, 2.39, 2.43, 2.58, 2.58, 2.59, 2.59], "each_atom's_nearest_in_the_slab_ang": ["N 2.26, Ga 2.43", "N 2.26, Ga 2.43", "N 2.24, Ga 2.53", "N 2.24, Ga 2.53", "Ga 4.15"], "heights_over_the_clean_slab's_highest_atom_but_H_ang": [2.09, 2.09, 1.76, 1.76, 3.71], "largest_move_of_a_slab_atom_but_H_ang": 0.28, "bader_charge_e": 0.45, "atoms'_Hirshfeld_moments_muB": [1.5, 1.5, -1.2, -1.2, 1.3], "moment_of_the_cell_muB": 2.0, "highest_filled_and_lowest_empty_level_on_the_mesh_from_the_vacuum_eV": [-4.03, -3.83], "binding_within_the_cluster_lifted_off_and_frozen_eV": 13.91, "binding_of_that_frozen_cluster_to_the_slab_eV": 8.4, "distance_to_its_periodic_image_ang": 7.7, "atoms_from_its_middle_ang": ["Ru 0.46 1.70 -0.19", "Ru -1.68 0.54 -0.19", "Ru -0.37 -1.65 -0.52", "Ru 1.59 -0.59 -0.52", "Ru 0.00 0.00 1.43"], "nearest_slab_atoms_ang": ["N -0.10 -3.15 -2.18", "N 2.69 -1.63 -2.18", "N 0.28 2.78 -2.17", "N -2.49 1.28 -2.17", "Ga 1.20 1.05 -2.41", "Ga -1.53 -0.43 -2.41", "Ga 1.01 -1.86 -3.16", "N 0.10 -0.19 -3.40"]}}, "lone_adatom": {"binding_against_the_free_atom_eV": {"r²SCAN+rVV10": 2.98, "PBEsol": 3.66, "rev-vdW-DF2": 3.31}, "in_r²SCAN+rVV10": {"each_atom's_nearest_in_the_slab_ang": ["N 2.16, N 2.17"], "heights_over_the_clean_slab's_highest_atom_but_H_ang": [1.44], "largest_move_of_a_slab_atom_but_H_ang": 0.27, "bader_charge_e": 0.31, "atoms'_Hirshfeld_moments_muB": [2.1], "moment_of_the_cell_muB": 2.0, "highest_filled_and_lowest_empty_level_on_the_mesh_from_the_vacuum_eV": [-4.54, -3.85]}}, "free_atom's_unpaired_electrons": {"r²SCAN+rVV10": 4.0, "PBEsol": 4.0, "rev-vdW-DF2": 4.0, "HSE06+D3(BJ)": 4.0}, "bulk_metal_cohesive_energy_eV": {"r²SCAN+rVV10": 6.67, "PBEsol": 7.77, "rev-vdW-DF2": 7.16}, "clean_slab_in_r²SCAN+rVV10": {"band_edges_from_the_vacuum_on_a_2x2_mesh_through_Gamma_eV": [-5.87, -3.91]}, "other_runs": "Those of the lone adatom, the clean slab and the other references are in this pair's record of two atoms, and each smaller cluster's in its own.", "notes_on_the_results": {"doubts": ["The lone adatom is only metastable. A separate search found one that stretches or opens a bond of the surface, and is more strongly bound by 0.11 eV in r²SCAN+rVV10 (4% of its binding).", "With 4 and 5 Ru a learned potential gave a lower structure that came too near its periodic image, such as an endless chain, so a larger cell may hold a lower and longer shape.", "The program questioned the state or energy of the flat cluster of 4 in HSE06+D3(BJ) (misaligned_moment), the heaped cluster of 4 in HSE06+D3(BJ) (dispersion_reference_change) and the heaped cluster in PBEsol (unconfirmed_state)."]}, "run_times": ["relaxations with a learned potential, and not DFT, 5 runs (101 atoms): 1 to 17 s each on one shared H100.", "search for a cluster's structures on the learned potential PET-MAD-S v1.6.0 (101 atoms): 633 s on 8 vCPUs (AMD EPYC).", "search for a cluster's structures on the learned potential PET-OMat-S v1.0.0 (101 atoms): 457 s on 8 vCPUs (AMD EPYC).", "r²SCAN+rVV10 points of a first look at a cluster, in the DFT code, 11 runs (101 atoms): 231 to 1,006 s each on 8 vCPUs (AMD EPYC, Intel Xeon).", "r²SCAN+rVV10 points of a first look at a cluster (first steps chosen on PET-OMat-S v1.0.0, corrected to them), in the DFT code, 5 runs (101 atoms): 196 to 544 s each on 8 vCPUs (AMD EPYC, Intel Xeon).", "r²SCAN+rVV10 points of a first look at a cluster (first steps chosen on PET-MAD-S v1.6.0, corrected to them), in the DFT code, 6 runs (101 atoms): 304 to 848 s each on 8 vCPUs (AMD EPYC, Intel Xeon).", "r²SCAN+rVV10 points that relax a cluster (first steps chosen on PET-OMat-S v1.0.0, corrected to them), in the DFT code, 2 runs (101 atoms): 39 to 54 s each on one H100.", "r²SCAN+rVV10 points that relax a cluster, in the DFT code (101 atoms): 42 s on one H100.", "r²SCAN+rVV10 points that relax a cluster (first steps chosen on PET-MAD-S v1.6.0, corrected to them), in the DFT code (101 atoms): 30 s on one H100.", "r²SCAN+rVV10 points that relax a cluster, with the search for lower states (first steps chosen on PET-MAD-S v1.6.0, corrected to them), in the DFT code (101 atoms): 36 s on one H100.", "r²SCAN+rVV10 points that relax a cluster, with the search for lower states, in the DFT code (101 atoms): 83 s on one H100.", "PBEsol points that relax a cluster, with the search for lower states (first steps chosen on PET-MAD-S v1.6.0, corrected to them), in the DFT code (101 atoms): 31 s on one H100.", "rev-vdW-DF2 points that relax a cluster, with the search for lower states (first steps chosen on PET-MAD-S v1.6.0, corrected to them), in the DFT code (101 atoms): 73 s on one H100.", "r²SCAN+rVV10 single points of a cluster lifted off its slab, with the search for lower states, in the DFT code, 2 runs (5 atoms): 20 to 25 s each on one H100.", "PBEsol points that relax a cluster, with the search for lower states, in the DFT code (101 atoms): 77 s on one H100.", "rev-vdW-DF2 points that relax a cluster, with the search for lower states, in the DFT code (101 atoms): 32 s on one H100."]}